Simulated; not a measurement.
{"film": "amorphous Ga–Zn oxide (Ga:Zn = 1:1)", "defect": "one F in place of an O", "series": "F atoms in place of O in amorphous Ga–Zn oxide (Ga:Zn = 1:1), from site to site", "method": "Plane-wave PAW DFT in our DFT code, at the one k-point (¼, ¼, ¼) and at the film's own fixed lattice. r²SCAN found the structures, with the middle of a smooth cutoff at 330 eV in the searches and then at 540 eV. HSE06, DD-PBE0 and HISS are single points at those structures, at 510 eV. DD-PBE0 has 1/ε∞ = 0.306 of exact exchange, by the film's calculated ε∞, and HISS is a double range-separated hybrid. An even number of electrons was relaxed without spin, and then tested for a lower magnetic state in r²SCAN, but not in the hybrids. \"HSE06, relaxed\" is no single point, but has each structure converged again in HSE06. At each charge DFT relaxed starting structures about the site. Where a first round of those gave a form of the wanted sort, with an even number of electrons, a learned potential proposed more. The lowest form of that sort was taken, which needn't be the lowest in the cell. Where hops were searched, it then settled, step by step, into any lower minimum that it reaches with its charge kept, either over less than 0.2 eV or, if that minimum is no hop away, by a way no higher than its lowest hop. The film wasn't annealed about it. At +1 it's the ion F⁻ at the chosen O's site, or within 2.5 Å of it. At −1, r²SCAN searched for a form that traps two further electrons on metals, of which one lies within 4.2 Å of that site or of the ion. Where there is none, or the level (+1/−1) lies over the conduction edge, it's a shallow donor as far as this search shows, and any such trap is at most metastable. Its starts had the ion at or beside its site, so that form and level are for an ion that has had no time to diffuse away. Parting into a neutral vacancy and a distant ion is often lower, and is estimated apart, where both were calculated. That adds the vacancy's formation energy to that of the added ion that is its cell's lowest in r²SCAN, with no interaction or barrier. Charge 0 wasn't searched, since all three traps of one electron that we tested gave it to the band in a larger cell. A hop moves the defect by over 1.5 Å, or changes which anions are bonded to each other. It keeps its charge all the way, and in r²SCAN has a barrier back of at least 0.15 eV. Ways on which the charge leaves for a band weren't aimed at, and don't count. A move of under 2.5 Å counts only if the ion both loses a metal and gains one. Changing places with an O was hardly searched. A hop may only cross the void that it's in, and leaving that can take several times as much, so the lowest doesn't show how mobile it is. Its hops were aimed at places between the film's atoms. Most leave its own site vacant, though an O may move in. Those by way of a second vacancy, which may be far lower, weren't searched. A hop's barrier is r²SCAN's highest saddle over the start, with no zero-point energy or correction for images. Where it has several, those within 0.1 eV of that one were tested too, and some lower ones, as where its prefactor is large. Its rate adds the waiting time over any of them that lengthens the wait by a quarter or more in some method. An untested one may still be the slowest. A rate is along that one way, and counts no time in any minimum but the start. A hop's end may fall further. A single hop may be undone, so these aren't the activation energies of diffusion. Climbing-image nudged elastic bands (NEBs) ran towards the likeliest neighbouring minima. A saddle was sought at each hump, and any that converged was relaxed down both sides, until saddles, or NEBs with no hump, joined the two ends, or a few rounds had run. The lowest hops found are given, with each sort of end in turn. Rates are from harmonic transition-state theory with quantum modes and no thermal expansion, times Skodje and Truhlar's tunnelling factor for a parabolic barrier. A prefactor is one saddle's rate divided by exp(−barrier/kT), so it includes the zero-point energy, which the barrier leaves out. Every method's rate has r²SCAN's prefactor, in which any other mode within 15 cm⁻¹ of zero counts as 15. The modes are the whole cell's, at the lower cutoff. Structures and charges are r²SCAN's. A way that was still unjoined after a few rounds of NEBs was dropped, unless those put it under every joined hop, in which case more were run. In, Ga and Zn count as bonded to O, F or N within 2.65, 2.35 and 2.5 Å, and to Cl within 0.35 more. Two anions are bonded within 2.1 Å, or 2.3 with Cl. A metal's count of O leaves out an added O₂. Its bond to O is broken or made if it passes that length by 0.15 Å on both sides.", "film's_making": "The film is modelled by 8 cubic, periodic and stoichiometric cells of 162 atoms, with no surface and no hydrogen of their own. A learned potential cooled each from a melt, at 10 K/ps from 1,900 to 700 K, at no pressure. r²SCAN relaxed the cells to zero pressure, though a cube keeps a shear stress of about 1 GPa, and aged them: it put a vacancy (neutral, and +2) or a proton at each O, or a hydride beside each metal atom, relaxed, undid that and relaxed again, and kept any form that was over 0.04 eV lower with no O–O or metal–metal bond. A wider search can still find lower ones. A sputtered or ALD film isn't made so, and its structure may differ.", "known_errors": "At 14 sites of seven such defects in two compositions, r²SCAN's search was repeated with about twice the starts and paths. Two, of F and Cl in an O's place, found lower starts and hadn't ended. Of the others' 14 lowest barriers, eight stayed within 0.05 eV, and six fell, by 3 to 23%, so a lower hop is often missed. Converged again in cells four times as large, in r²SCAN at the lower cutoff, 13 barriers moved by 0.06 eV (root mean square; 4% of their mean), and one of them by about 20%. Another, which moves 26 atoms, didn't converge there. At the same structures, 94 r²SCAN barriers, none of them O₂'s, differed in VASP by 0.05 eV (root mean square; 4% of their mean), and the oxide ion's by 9%. Against the RPA at the same structures, 131 barriers of F, Cl, N₂ and the oxide ion differed by 8% in r²SCAN, 4% in HSE06, 5% in DD-PBE0 and 14% in HISS (root mean squares, over their mean of 1.3 eV). These defects' prefactors weren't tested, and nor was the harmonic approximation.", "lab_check": "We know of no measured barrier or rate that is surely this defect's, so these values are unchecked.", "cell": {"atoms": "Ga36 Zn36 O90", "side_Å": 12.66, "film's_density_g/cm³": 5.17}, "site": "cell 6, site 107 (Ga2Zn), an O that was chosen at random, apart from its cell's others", "charges": [{"charge": "+1", "start": {"it_is": "a fluoride ion", "its_anions": [{"atom": "F", "its_metals_(and_how_many_O_each_has)": "Ga at 1.91 Å (4 O), Zn at 2.00 Å (3 O), Ga at 2.34 Å (4 O)", "Bader_charge_e": -0.8}]}, "search": "18 relaxations at neighbouring places, 8 NEBs and 9 saddles, some of which may be the same", "hops": [{"hop": "F moves to another place", "its_move_Å": 1.6, "its_metals": {"kept": "Zn", "lost": "Ga2", "gained": "GaZn"}, "from_its_site_at_the_start_and_the_end_Å": [0.4, 1.9], "an_O_ends_within_1_Å_of_where_it_was": false, "saddles_on_the_way": 1, "film's_change": {"furthest_move": "O by 1.82 Å", "move_over_0.5_Å": "2 O, 1 F and 2 Zn", "bonds_broken": "2 Zn–O", "bonds_made": "2 Zn–O"}, "saddle": {"its_unstable_mode_moves_most": "O", "its_anions": [{"atom": "F", "its_metals_(and_how_many_O_each_has)": "Zn at 2.15 Å (3 O), Ga at 2.23 Å (4 O), Zn at 2.23 Å (3 O)", "Bader_charge_e": -0.82}], "moving_O's_metals": "Ga at 1.75 Å (4 O), Ga at 1.80 Å (4 O)", "atoms_within_3.5_Å_of_the_moving_O_xyz": "O 0.00 0.00 0.00; Ga -0.52 -1.15 -1.21; Ga 0.15 1.80 0.00; F 1.04 0.65 -2.34; O -0.83 2.06 1.55; Zn 2.44 -0.60 -1.12; O 1.08 -0.49 2.50; O 2.04 2.11 -0.16; O 0.09 -2.86 -0.68; Zn -2.61 0.58 1.75; Zn -0.42 -1.68 2.71; O -2.38 -1.92 -1.04; Zn 0.13 1.17 3.03; O -0.80 -1.13 -2.97; O -0.22 3.18 -1.16; Ga 2.67 -1.07 1.95", "imaginary_wavenumber_cm⁻¹": 126}, "end": {"it_is": "a fluoride ion", "its_anions": [{"atom": "F", "its_metals_(and_how_many_O_each_has)": "Ga at 2.08 Å (4 O), Zn at 2.09 Å (3 O), Zn at 2.44 Å (4 O)", "Bader_charge_e": -0.82}]}, "end_over_the_start_eV": {"r²SCAN": 1.27, "HSE06": 1.29, "DD-PBE0": 1.28, "HISS": 1.29, "HSE06, relaxed": 1.29}, "barrier_eV": {"r²SCAN": 1.47, "HSE06": 1.49, "DD-PBE0": 1.49, "HISS": 1.51, "HSE06, relaxed": 1.49}, "barrier's_range_across_methods": {"eV": 0.04, "percent_of_their_mean": 3}, "zero-point_change_eV": 0.0, "rates": {"100 °C": {"prefactor_THz": 18.0, "log10_of_the_rate_per_second": {"r²SCAN": -6.6, "HSE06": -6.9, "DD-PBE0": -6.9, "HISS": -7.1, "HSE06, relaxed": -6.8}, "range_in_decades": 0.5}, "250 °C": {"prefactor_THz": 20.0, "log10_of_the_rate_per_second": {"r²SCAN": -0.9, "HSE06": -1.1, "DD-PBE0": -1.0, "HISS": -1.2, "HSE06, relaxed": -1.0}, "range_in_decades": 0.4}, "400 °C": {"prefactor_THz": 22.0, "log10_of_the_rate_per_second": {"r²SCAN": 2.3, "HSE06": 2.2, "DD-PBE0": 2.2, "HISS": 2.0, "HSE06, relaxed": 2.2}, "range_in_decades": 0.3}}}], "barriers_of_the_other_hops_that_were_found,_in_r²SCAN_at_the_lower_cutoff_eV": [1.95, 2.02, 2.11, 2.71], "notes": ["r²SCAN's search also met a minimum 0.32 eV under the start, with the defect 3.0 Å away and 2 of the atoms moved by over 0.5 Å."]}], "note_on_the_runs": "A run of rough relaxations has up to four, with the time of all and the steps of the longest.", "run_times": ["rough r²SCAN relaxations of a search, in our DFT code, 5 runs (162 atoms): 384 to 2,745 s each on 4 vCPUs (AMD EPYC, AMD EPYC 9755, Intel Xeon).", "rough r²SCAN bands, with their saddles and descents, in our DFT code, 8 runs (162 atoms): 1,226 to 4,803 s each on 4 vCPUs (AMD EPYC, AMD EPYC 9755, Intel Xeon).", "r²SCAN saddle search and single point, in our DFT code (162 atoms): 264 s on 8 vCPUs (AMD EPYC 9755).", "single points in HSE06, DD-PBE0, HISS, with the search for lower states, in our DFT code, 2 runs (162 atoms): 37 s each on one H100.", "HSE06 saddle search and single point, in our DFT code (162 atoms): 26 s on one H100.", "r²SCAN relaxation and single point, in our DFT code (162 atoms): 267 s on 8 vCPUs (AMD EPYC).", "HSE06 relaxation and single point, in our DFT code (162 atoms): 20 s on one H100.", "the whole cell's rough r²SCAN force constants, by finite differences, in our DFT code, 2 runs (162 atoms): 181 to 182 s each on one H100."]}